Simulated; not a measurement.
{"material": "R-3m CaCN₂(01-12) on F-43m AlP(100)", "family": "junctions of semiconductors and insulators", "design": {"substrate": "AlP", "film": "CaCN2", "fit": 1}, "method": "One abrupt interface between two stoichiometric slabs in vacuum, at 0 K, with the film strained to the substrate. Indices are on the axes of each space group's standard setting. Each crystal was relaxed beforehand in r²SCAN+rVV10 in VASP. The learned potential PET-MAD ranked its faces and endings, and with D3 chose the arrangement, and but for magnetic metals and some other magnets set the film's thinning and inner displacements and each slab's far face, which DFT holds as they are. r²SCAN+rVV10 in our DFT code (PAW, 480 eV, dipole correction) relaxed up to 6 Å on each side of the interface, and the same atoms of each slab alone, for up to three pairs of endings. The values are those of the pair with the highest work of separation less the cost of its two cuts, which is the potential's less what the bare slabs gain in DFT. Band edges are those of the unstrained bulk crystals in HSE06, plus any spin–orbit shift from r²SCAN in VASP, lined up by the atoms' potentials in each slab's middle, and followed to the interface along any field there.", "check_against_measurements": {"summary": "The valence offsets were compared with published measurements on 103 pairs, whatever face was measured, and the conduction offsets on 40, many of them derived from measured gaps. They were 0.91 and 0.93 eV off (root mean square). Half of the valence offsets were within 0.38 eV, but 19 missed by over 1 eV, and the worst by 3.9 eV. Sorted afterwards, those with a face that is said to be made neutral by a partly filled plane, or with a warning of a field, did no better than predicting no change, and those with a gap of over 6 eV were about 1.2 eV off. The work and the dipole are unchecked. About a fifth of the library was added after this comparison: most of its magnets, ordered alloys and semimetals, every crystal of over 24 atoms, and those with Pr, Nd or a noble gas.", "properties": {"valence offset": {"bar": "missed, with a mean error in a change of 0.92 eV, against a bar of 0.35 and 1.76 for predicting no change", "least_change_taken_as_resolved": "0.95 eV"}, "conduction offset": {"bar": "missed, with a mean error in a change of 0.70 eV, against a bar of 0.35 and 1.42 for predicting no change", "least_change_taken_as_resolved": "0.95 eV"}}}, "known_limit": "Our DFT code often warns that a k-mesh, which is shifted off Γ, lacks the crystal's symmetry. For 107 bulk crystals with that warning, the HSE06 gaps were within 0.1 eV of VASP's. Its effect on the slabs is untested.", "warnings": ["Nothing tests how far the two crystals would react in time, or whether this interface could be grown. Other faces, endings or oxygen contents can give very different values."], "caution": "Some of these results are doubtful; see the notes after them.", "substrate": {"formula": "AlP", "space_group": "F-43m", "lattice_lengths_A": [5.464, 5.464, 5.464], "face": "(100)", "cells_in_the_ending": 2, "outer_planes_before_relaxing": "Al, P₂ at 1.4 Å, Al₂ at 2.7 Å", "on_the_relaxed_bare_face": "each element's outermost atom lies at a depth of 0.0 Å for Al and 0.0 Å for P", "hse06_gap_eV": 2.27, "r2scan_rvv10_gap_without_spin_orbit_coupling_eV": 1.86, "spin_orbit_coupling_included": false, "bare_ionisation_energy_eV": 6.11, "bare_electron_affinity_eV": 3.85}, "film": {"formula": "CaCN2", "space_group": "R-3m", "lattice_lengths_A": [3.667, 3.667, 14.834], "face": "(01-12)", "cells_in_the_ending": 1, "outer_planes_before_relaxing": "N, CaC at 0.5 Å, N at 1.0 Å, N at 2.9 Å", "on_the_relaxed_bare_face": "each element's outermost atom lies at a depth of 0.0 Å for N, 0.3 Å for C and 0.4 Å for Ca", "note": "The lattice lengths are the unstrained crystal's, and the bare levels the strained film's.", "hse06_gap_eV": 4.85, "r2scan_rvv10_gap_without_spin_orbit_coupling_eV": 3.92, "spin_orbit_coupling_included": false, "bare_ionisation_energy_eV": 5.4, "bare_electron_affinity_eV": 0.54}, "fit": "3 cells of CaCN₂(01-12) on 4 of AlP(100), with [01-1-1] along [001], in 59.7 Å² and 140 atoms; the film is strained by +1.6% and −0.7% in the plane and −0.4% along its normal", "values": {"valence_offset_eV": -1.63, "conduction_offset_eV": 0.96, "work_of_separation_J_per_m2": 1.03, "shortest_distance_across_A": 1.94, "interface_dipole_eV": -2.34, "alignment": "straddling (type I), with the lower conduction edge in AlP and the higher valence edge in AlP"}, "standard_errors": {}, "definitions": {"valence_offset_eV": "The film's valence edge less the substrate's.", "conduction_offset_eV": "The film's conduction edge less the substrate's.", "work_of_separation_J_per_m2": "The energy to part the interface into two relaxed slabs, with the film still strained.", "shortest_distance_across_A": "The shortest distance between an atom of the substrate and one of the film.", "interface_dipole_eV": "How far joining raises the film's levels against the substrate's, from where a common vacuum level puts them."}, "search": ["the learned potential PET-MAD, with D3's dispersion, relaxed 32 placings of 2 pairs of endings, and has a work of separation of 1.10 J/m² for this one", "AlP(100) is made neutral by a partly filled outer plane, and ends, before relaxing and in 2 cells of its face, in Al, P₂ at 1.4 Å, Al₂ at 2.7 Å", "CaCN₂ ends, before relaxing and in one cell of its face, in N, CaC at 0.5 Å, N at 1.0 Å, N at 2.9 Å"], "other_endings": ["in the same DFT with AlP ending in P, Al₂ at 1.4 Å, P₂ at 2.7 Å, which ranks 1.02 J/m² behind: valence offset +1.45 eV, conduction offset +4.04 eV, dipole −0.53 eV and work of separation 0.31 J/m², with a bare ionisation energy of 7.37 eV for AlP and Ca–P nearest across (its joined cell's furthest atom, of Al, moved 0.53 Å; less sure, for states deep in a bare slab's gap)"], "bonding": "shortest distance across 1.94 Å (N–Al, the film's atom first); contacts within 1.17 times their covalent radii and 0.7 Å of both atoms' shortest: N–Al 3.3 per nm² at 1.94–1.95 Å, Ca–P 3.3 per nm² at 3.03–3.04 Å", "structure": {"cell_A": [[3.863, 3.863, 0.0], [-7.727, 7.727, 0.0], [0.0, 0.0, 50.4]], "symbols": "Al P P Al Al P P Al Al P P Al Al P P Al Al P P Al Al P P Al Al P P Al Al P P Al Al P P Al Al P P Al Al P P Al Al P P Al Al P P Al Al P P Al N Ca C N N Ca C N N Ca C N N Ca C N N Ca C N N Ca C N N Ca C N N Ca C N N Ca C N N Ca C N N Ca C N N Ca C N N Ca C N N Ca C N N Ca C N N Ca C N N Ca C N N Ca C N N Ca C N N Ca C N N Ca C N", "substrate_atoms": 56, "positions_from_the_learned_potential_A": [[-5.79, 9.66, 6.59], [-1.93, 3.62, 6.56], [1.93, 4.12, 6.56], [-7.73, 7.73, 7.97], [-0.0, 3.86, 7.97], [-0.02, 5.79, 9.36], [0.02, 1.93, 9.36], [-1.93, 5.8, 10.73], [1.93, 5.79, 10.71], [-1.93, 3.86, 12.09], [1.93, 3.86, 12.09], [-3.86, 3.86, 13.45], [0.0, 3.86, 13.45], [0.0, 5.8, 14.82], [0.0, 1.93, 14.82], [1.93, 1.93, 16.18], [-1.93, 1.93, 16.18], [-1.93, 3.86, 17.55], [1.93, 3.86, 17.55], [-3.86, 3.87, 18.91], [0.0, 3.82, 18.92], [0.01, 5.77, 20.21], [0.03, 1.93, 20.34], [-1.92, 5.82, 21.58], [1.9, 5.76, 21.64], [-2.23, 3.87, 22.91], [2.04, 3.94, 23.17], [-0.15, 4.01, 23.73], [-1.93, 5.8, 6.59], [-5.79, 7.48, 6.56], [-1.93, 7.98, 6.56], [-3.86, 3.86, 7.97], [-3.86, 7.72, 7.97], [-3.88, 9.66, 9.36], [-3.85, 5.79, 9.36], [-5.79, 9.66, 10.73], [-1.93, 9.66, 10.71], [-5.8, 7.73, 12.09], [-1.93, 7.73, 12.09], [-7.73, 7.73, 13.45], [-3.86, 7.73, 13.45], [-3.86, 9.66, 14.82], [-3.86, 5.8, 14.82], [-1.93, 5.8, 16.18], [-5.8, 5.8, 16.18], [-5.8, 7.73, 17.55], [-1.93, 7.73, 17.55], [0.0, 0.01, 18.95], [-3.87, 7.76, 18.92], [-3.9, 9.67, 20.32], [-3.87, 5.82, 20.22], [-5.78, 9.67, 21.81], [-5.78, 5.78, 21.63], [-5.89, 7.63, 23.11], [-1.63, 7.73, 22.96], [-3.71, 7.4, 23.69], [-0.8, 4.04, 43.84], [-1.02, 6.39, 43.44], [-1.63, 3.21, 43.52], [1.39, 6.24, 43.17], [-1.12, 6.3, 41.04], [1.29, 6.13, 40.66], [-1.93, 5.49, 40.61], [-0.17, 2.1, 40.18], [1.09, 5.91, 38.2], [-2.97, 4.5, 37.72], [0.25, 5.14, 37.72], [-0.59, 4.38, 37.25], [-3.16, 4.23, 35.29], [-0.78, 4.11, 34.82], [-0.14, 7.33, 34.82], [1.6, 3.99, 34.34], [-0.98, 3.84, 32.38], [-1.17, 6.3, 31.91], [-1.81, 3.08, 31.91], [1.21, 6.18, 31.43], [-1.37, 6.12, 29.39], [1.07, 6.02, 29.03], [-2.16, 5.35, 28.85], [-0.44, 1.98, 28.51], [0.87, 5.85, 26.55], [-3.2, 4.31, 25.84], [0.16, 4.98, 26.11], [-0.57, 4.11, 25.6], [-5.95, 9.19, 43.84], [1.55, 3.82, 43.44], [-6.78, 8.36, 43.52], [-3.76, 11.39, 43.17], [1.46, 3.72, 41.04], [-3.86, 11.28, 40.66], [0.64, 2.91, 40.61], [-5.32, 7.25, 40.18], [-4.06, 11.06, 38.2], [-0.39, 1.93, 37.72], [-4.9, 10.29, 37.72], [-5.74, 9.53, 37.25], [-0.59, 1.66, 35.29], [-5.93, 9.26, 34.82], [2.44, 4.75, 34.82], [-3.55, 9.14, 34.34], [-6.13, 8.99, 32.38], [1.4, 3.72, 31.91], [-6.96, 8.23, 31.91], [-3.94, 11.33, 31.43], [1.19, 3.58, 29.41], [-4.1, 11.13, 29.03], [0.38, 2.78, 28.95], [-5.53, 7.05, 28.52], [-4.31, 10.91, 26.62], [-0.6, 1.6, 26.08], [-5.18, 10.07, 26.32], [-6.02, 9.25, 26.06], [-3.37, 6.62, 43.84], [-3.6, 8.97, 43.44], [-4.2, 5.79, 43.52], [-1.18, 8.81, 43.17], [-3.7, 8.87, 41.04], [-1.29, 8.71, 40.66], [-4.51, 8.06, 40.61], [-2.75, 4.68, 40.18], [-1.48, 8.48, 38.2], [-5.54, 7.08, 37.72], [-2.32, 7.72, 37.72], [-3.16, 6.96, 37.25], [-5.74, 6.81, 35.29], [-3.36, 6.69, 34.82], [-2.71, 9.9, 34.82], [-0.98, 6.57, 34.34], [-3.55, 6.42, 32.38], [-3.75, 8.87, 31.91], [-4.39, 5.65, 31.91], [-1.37, 8.75, 31.43], [-3.93, 8.69, 29.42], [-1.51, 8.55, 29.02], [-4.73, 7.87, 28.97], [-2.96, 4.58, 28.31], [-1.77, 8.23, 26.54], [-5.9, 6.91, 26.11], [-2.61, 7.52, 26.06], [-3.49, 6.81, 25.52]], "relaxed_positions_A": [[-5.79, 9.66, 6.59], [-1.93, 3.62, 6.56], [1.93, 4.12, 6.56], [-7.73, 7.73, 7.97], [-0.0, 3.86, 7.97], [-0.02, 5.79, 9.36], [0.02, 1.93, 9.36], [-1.93, 5.8, 10.73], [1.93, 5.79, 10.71], [-1.93, 3.86, 12.09], [1.93, 3.86, 12.09], [-3.86, 3.86, 13.45], [0.0, 3.86, 13.45], [0.0, 5.8, 14.82], [0.0, 1.93, 14.82], [1.93, 1.93, 16.18], [-1.93, 1.93, 16.18], [-1.93, 3.86, 17.55], [1.93, 3.86, 17.55], [-3.86, 3.88, 18.9], [0.0, 3.83, 18.92], [0.02, 5.78, 20.22], [0.04, 1.94, 20.36], [-1.91, 5.84, 21.57], [1.9, 5.78, 21.64], [-2.23, 3.91, 22.93], [2.05, 3.97, 23.21], [-0.15, 4.03, 23.72], [-1.93, 5.8, 6.59], [-5.79, 7.48, 6.56], [-1.93, 7.98, 6.56], [-3.86, 3.86, 7.97], [-3.86, 7.72, 7.97], [-3.88, 9.66, 9.36], [-3.85, 5.79, 9.36], [-5.79, 9.66, 10.73], [-1.93, 9.66, 10.71], [-5.8, 7.73, 12.09], [-1.93, 7.73, 12.09], [-7.73, 7.73, 13.45], [-3.86, 7.73, 13.45], [-3.86, 9.66, 14.82], [-3.86, 5.8, 14.82], [-1.93, 5.8, 16.18], [-5.8, 5.8, 16.18], [-5.8, 7.73, 17.55], [-1.93, 7.73, 17.55], [0.0, 0.02, 18.95], [-3.87, 7.77, 18.91], [-3.89, 9.68, 20.33], [-3.86, 5.84, 20.24], [-5.77, 9.69, 21.81], [-5.78, 5.81, 21.63], [-5.9, 7.66, 23.13], [-1.62, 7.75, 22.99], [-3.72, 7.4, 23.67], [-0.84, 3.98, 43.76], [-1.07, 6.33, 43.36], [-1.67, 3.15, 43.44], [1.35, 6.18, 43.09], [-1.16, 6.24, 40.95], [1.25, 6.07, 40.57], [-1.98, 5.43, 40.52], [-0.21, 2.04, 40.09], [1.05, 5.85, 38.11], [-3.01, 4.44, 37.64], [0.21, 5.09, 37.64], [-0.63, 4.32, 37.16], [-3.2, 4.17, 35.21], [-0.82, 4.05, 34.73], [-0.18, 7.27, 34.73], [1.56, 3.93, 34.26], [-1.02, 3.78, 32.3], [-1.21, 6.24, 31.82], [-1.86, 3.02, 31.83], [1.17, 6.12, 31.35], [-1.41, 6.06, 29.36], [1.03, 5.96, 28.94], [-2.2, 5.29, 28.83], [-0.48, 1.91, 28.49], [0.84, 5.81, 26.52], [-3.23, 4.26, 25.77], [0.14, 4.91, 26.11], [-0.58, 4.03, 25.61], [-5.99, 9.13, 43.76], [1.51, 3.76, 43.36], [-6.82, 8.3, 43.44], [-3.8, 11.33, 43.09], [1.41, 3.66, 40.95], [-3.9, 11.23, 40.57], [0.6, 2.85, 40.52], [-5.36, 7.19, 40.09], [-4.1, 11.0, 38.11], [-0.43, 1.87, 37.64], [-4.94, 10.24, 37.64], [-5.78, 9.47, 37.16], [-0.63, 1.6, 35.21], [-5.97, 9.2, 34.73], [2.4, 4.7, 34.73], [-3.59, 9.08, 34.26], [-6.17, 8.93, 32.3], [1.36, 3.66, 31.82], [-7.01, 8.17, 31.83], [-3.98, 11.27, 31.35], [1.15, 3.52, 29.36], [-4.14, 11.08, 28.95], [0.33, 2.71, 28.92], [-5.57, 6.98, 28.5], [-4.32, 10.85, 26.58], [-0.64, 1.53, 26.01], [-5.2, 10.01, 26.34], [-6.05, 9.19, 26.13], [-3.41, 6.56, 43.76], [-3.64, 8.91, 43.36], [-4.24, 5.73, 43.44], [-1.22, 8.75, 43.09], [-3.74, 8.81, 40.95], [-1.33, 8.65, 40.57], [-4.55, 8.0, 40.52], [-2.79, 4.62, 40.09], [-1.53, 8.43, 38.11], [-5.58, 7.02, 37.64], [-2.36, 7.66, 37.64], [-3.2, 6.9, 37.16], [-5.78, 6.75, 35.21], [-3.4, 6.63, 34.73], [-2.75, 9.85, 34.73], [-1.02, 6.51, 34.26], [-3.59, 6.36, 32.3], [-3.79, 8.81, 31.82], [-4.43, 5.59, 31.83], [-1.41, 8.69, 31.35], [-3.97, 8.64, 29.38], [-1.55, 8.48, 28.94], [-4.77, 7.81, 28.94], [-3.0, 4.52, 28.29], [-1.8, 8.19, 26.52], [-5.9, 6.86, 26.06], [-2.64, 7.47, 26.04], [-3.5, 6.75, 25.5]], "largest_force_eV_per_A": 0.055}, "notes_on_the_results": {"warnings": ["AlP's bare levels, and so the dipole, are those of its partly filled plane, and may be far from a real surface's. So may the line-up, where the crystals hardly bond.", "Alone, the slab of AlP has rearranged, moving an atom of Al by 1.3 Å. Its bare levels are that slab's, and the work is measured against it."]}, "run_times": ["structure search with the learned potential PET-MAD and D3 (140 atoms): 336 s on 16 vCPUs (AMD EPYC).", "r²SCAN+rVV10 potentials and edges of a bulk crystal in our DFT code, 2 runs (2 to 4 atoms): 5 to 12 s each on 16 vCPUs (AMD EPYC).", "HSE06 band edges of a bulk crystal in our DFT code, 2 runs (2 to 4 atoms): 4 to 8 s each on 16 vCPUs (AMD EPYC, Intel Xeon).", "r²SCAN+rVV10 relaxation of a slab in our DFT code, 5 runs (56 to 140 atoms): 52 to 1,180 s each on 16 vCPUs (AMD EPYC, Intel Xeon).", "r²SCAN+rVV10 single point of a slab in our DFT code, 5 runs (56 to 140 atoms): 16 to 140 s each on 16 vCPUs (AMD EPYC, Intel Xeon)."]}